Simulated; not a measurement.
{"series": "Ordered monolayers: R–NH₂ → RNH₂*; bare β-Ga₂O₃(010), rebuilt into ridges; 1.46 molecules per nm²", "what_changes": "the tail", "about": "These values are gathered from the members' own records, and the series may have further members that aren't given here. A pair of members is compared in the methods that have both. The methods disagree on it if two put it in opposite orders, each by more than any stated margin, and it's otherwise too close to tell if one is within that margin. Signs are counted likewise. A percentage is null where the mean size is within the margin. Agreement between methods doesn't show that they're right.", "quantities": [{"quantity": "the energy of the equation, per molecule, in eV", "methods_and_checks": ["Plane-wave PAW DFT in VASP 6.6.1, at 0 K with no vibrations. rev-vdW-DF2 relaxed the structures, and r²SCAN+rVV10, optB88-vdW and BEEF-vdW are single points on those. These calculations missed our marks against measured monolayers, as their changes of work function are off by 69 to 87%, mostly too negative, and their energies are unchecked. A second, harder search of 55 random layers found a packing over 0.1 eV lower for 3 of them, by up to 0.3 eV (16%). It moved their changes of work function, which depend strongly on the packing, by about 0.14 eV (12%) on average, and by up to 1.6 eV."], "members": [{"member": "R = butyl", "rev-vdW-DF2": -2.07, "r²SCAN+rVV10": -2.29, "optB88-vdW": -2.26, "BEEF-vdW": -1.7}, {"member": "R = phenyl", "rev-vdW-DF2": -1.82, "r²SCAN+rVV10": -2.04, "optB88-vdW": -1.99, "BEEF-vdW": -1.57}, {"member": "R = octyl", "rev-vdW-DF2": -2.43, "r²SCAN+rVV10": -2.74, "optB88-vdW": -2.76, "BEEF-vdW": -1.94}, {"member": "R = 1H,1H,2H,2H-perfluorodecyl", "rev-vdW-DF2": -2.27, "r²SCAN+rVV10": -2.65, "optB88-vdW": -2.75, "BEEF-vdW": -2.01}, {"member": "R = dodecyl", "rev-vdW-DF2": -2.67, "r²SCAN+rVV10": -2.97, "optB88-vdW": -3.12, "BEEF-vdW": -2.2}, {"member": "R = octadecyl", "rev-vdW-DF2": -3.19, "r²SCAN+rVV10": -3.49, "optB88-vdW": -3.85, "BEEF-vdW": -2.65}], "agreement": {"margin": 0.1, "all methods": {"on_each_member's_sign": {"agree": 6, "disagree": 0}, "on_each_pair's_order": {"agree": 14, "disagree": 0, "too_close_to_tell": 1}}, "r²SCAN+rVV10 against rev-vdW-DF2": {"on_each_member's_sign": {"agree": 6, "disagree": 0}, "on_each_pair's_order": {"agree": 14, "disagree": 0, "too_close_to_tell": 1}, "mean_difference": -0.288, "mean_absolute_difference_as_percent_of_the_mean_size": 12.0, "mean_absolute_difference_in_changes_between_members_as_percent_of_their_mean_size": 12.1}, "optB88-vdW against rev-vdW-DF2": {"on_each_member's_sign": {"agree": 6, "disagree": 0}, "on_each_pair's_order": {"agree": 14, "disagree": 0, "too_close_to_tell": 1}, "mean_difference": -0.38, "mean_absolute_difference_as_percent_of_the_mean_size": 15.8, "mean_absolute_difference_in_changes_between_members_as_percent_of_their_mean_size": 39.0}, "BEEF-vdW against rev-vdW-DF2": {"on_each_member's_sign": {"agree": 6, "disagree": 0}, "on_each_pair's_order": {"agree": 14, "disagree": 0, "too_close_to_tell": 1}, "mean_difference": 0.397, "mean_absolute_difference_as_percent_of_the_mean_size": 16.5, "mean_absolute_difference_in_changes_between_members_as_percent_of_their_mean_size": 25.4}}}, {"quantity": "the change of work function, in eV", "methods_and_checks": ["Plane-wave PAW DFT in VASP 6.6.1, at 0 K with no vibrations. rev-vdW-DF2 relaxed the structures, and r²SCAN+rVV10, optB88-vdW and BEEF-vdW are single points on those. These calculations missed our marks against measured monolayers, as their changes of work function are off by 69 to 87%, mostly too negative, and their energies are unchecked. A second, harder search of 55 random layers found a packing over 0.1 eV lower for 3 of them, by up to 0.3 eV (16%). It moved their changes of work function, which depend strongly on the packing, by about 0.14 eV (12%) on average, and by up to 1.6 eV."], "members": [{"member": "R = butyl", "rev-vdW-DF2": -1.7, "r²SCAN+rVV10": -1.73, "optB88-vdW": -1.7, "BEEF-vdW": -1.7}, {"member": "R = phenyl", "rev-vdW-DF2": -1.72, "r²SCAN+rVV10": -1.74, "optB88-vdW": -1.72, "BEEF-vdW": -1.72}, {"member": "R = octyl", "rev-vdW-DF2": -1.76, "r²SCAN+rVV10": -1.79, "optB88-vdW": -1.78, "BEEF-vdW": -1.76}, {"member": "R = 1H,1H,2H,2H-perfluorodecyl", "rev-vdW-DF2": -1.36, "r²SCAN+rVV10": -1.37, "optB88-vdW": -1.36, "BEEF-vdW": -1.35}, {"member": "R = dodecyl", "rev-vdW-DF2": -1.83, "r²SCAN+rVV10": -1.86, "optB88-vdW": -1.83, "BEEF-vdW": -1.83}, {"member": "R = octadecyl", "rev-vdW-DF2": -1.82, "r²SCAN+rVV10": -1.85, "optB88-vdW": -1.82, "BEEF-vdW": -1.82}], "agreement": {"margin": 0.3, "all methods": {"on_each_member's_sign": {"agree": 6, "disagree": 0}, "on_each_pair's_order": {"agree": 5, "disagree": 0, "too_close_to_tell": 10}}, "r²SCAN+rVV10 against rev-vdW-DF2": {"on_each_member's_sign": {"agree": 6, "disagree": 0}, "on_each_pair's_order": {"agree": 5, "disagree": 0, "too_close_to_tell": 10}, "mean_difference": -0.025, "mean_absolute_difference_as_percent_of_the_mean_size": 1.5, "mean_absolute_difference_in_changes_between_members_as_percent_of_their_mean_size": null}, "optB88-vdW against rev-vdW-DF2": {"on_each_member's_sign": {"agree": 6, "disagree": 0}, "on_each_pair's_order": {"agree": 5, "disagree": 0, "too_close_to_tell": 10}, "mean_difference": -0.00333, "mean_absolute_difference_as_percent_of_the_mean_size": 0.2, "mean_absolute_difference_in_changes_between_members_as_percent_of_their_mean_size": null}, "BEEF-vdW against rev-vdW-DF2": {"on_each_member's_sign": {"agree": 6, "disagree": 0}, "on_each_pair's_order": {"agree": 5, "disagree": 0, "too_close_to_tell": 10}, "mean_difference": 0.00167, "mean_absolute_difference_as_percent_of_the_mean_size": 0.1, "mean_absolute_difference_in_changes_between_members_as_percent_of_their_mean_size": null}}}]}